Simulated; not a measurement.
{"material": "amorphous Si₈₈Al₁₂ oxide", "family": "silicate, aluminate and oxynitride glasses", "design": {"Al": 12, "Mg": 0, "Sr": 0, "La": 0, "Y": 0, "Sc": 0, "Ta": 0, "Ti": 0, "nitrogen": 0}, "nominal_atomic_percent": {"Si": 29.93, "Al": 4.08, "O": 65.99}, "method": "One small cell of this glass, which a learned potential quenched from the melt. r²SCAN in the DFT code relaxed the atoms without spin, in a cell whose volume the potential had set, and HSE06 was run on the result. A gap lies between a cell's highest filled and lowest empty levels at Γ, so tail and defect states count. The formation energy is from the elements' crystals and O₂ and N₂ molecules, with no correction. The quench is many orders of magnitude faster than any real melt's, and the glass has no hydrogen or pores, so a deposited film may be denser or lighter. This composition may crystallise or unmix when it is really melted.", "check_against_measurements": "None of these values has been checked against measurements.", "atoms_in_the_cell": {"Al": 4, "O": 54, "Si": 24}, "shows_crystalline_order": false, "formation_energy_ev_per_atom": -2.917, "r2scan_gap_ev": 4.784, "hse06_gap_ev": 5.897, "relaxation": {"converged": true, "steps": 8, "energy_change_ev": -0.098, "largest_force_left_ev_per_angstrom": 0.04}, "structure_from_the_learned_potential": {"cubic_cell_side_angstrom": 10.689, "positions_angstrom": {"Al": [[2.594, 9.411, 0.795], [10.168, 6.826, 2.378], [1.435, 5.141, 4.541], [6.911, 2.55, 1.548]], "O": [[0.045, 8.519, 5.694], [3.823, 8.731, 10.429], [6.41, 2.739, 7.91], [8.225, 7.527, 9.072], [0.914, 5.416, 6.178], [2.286, 7.871, 1.635], [9.854, 8.272, 3.219], [10.202, 9.062, 9.177], [6.027, 9.778, 9.759], [10.524, 0.976, 8.83], [1.317, 5.751, 0.42], [6.766, 0.929, 4.488], [9.195, 5.462, 2.676], [1.249, 10.066, 7.546], [7.773, 0.797, 9.267], [4.401, 9.066, 7.804], [2.544, 10.673, 2.044], [8.296, 9.457, 0.263], [1.097, 6.056, 2.985], [1.123, 3.201, 8.842], [4.409, 7.129, 6.037], [4.906, 4.379, 6.426], [5.669, 7.201, 9.1], [8.407, 7.22, 5.088], [2.705, 9.083, 5.654], [5.319, 3.329, 1.556], [7.413, 5.118, 9.284], [6.805, 0.816, 1.1], [6.018, 5.836, 4.643], [3.192, 5.223, 4.626], [3.216, 3.637, 10.503], [9.027, 3.005, 8.43], [8.291, 4.616, 5.056], [8.05, 3.094, 2.832], [8.179, 1.147, 6.701], [2.847, 2.683, 2.246], [10.636, 3.731, 4.155], [2.576, 5.209, 8.345], [7.127, 6.188, 7.018], [3.425, 5.261, 1.799], [0.245, 2.348, 6.474], [4.878, 1.645, 6.161], [7.702, 3.034, 0.088], [3.702, 2.821, 8.117], [9.502, 1.41, 4.491], [1.543, 10.164, 10.302], [0.118, 6.075, 8.694], [4.131, 0.977, 3.82], [9.894, 7.206, 0.413], [1.777, 7.54, 7.459], [8.537, 9.775, 5.046], [1.503, 1.539, 4.134], [5.166, 9.753, 5.399], [9.751, 4.614, 10.474]], "Si": [[7.728, 1.832, 8.068], [8.42, 4.012, 9.827], [7.051, 6.529, 8.586], [0.611, 10.241, 9.032], [10.664, 5.905, 10.272], [7.446, 5.972, 5.442], [2.2, 6.292, 1.7], [7.169, 10.613, 10.521], [2.684, 3.717, 8.997], [4.2, 8.725, 6.231], [2.734, 1.237, 3.015], [1.356, 6.006, 7.607], [3.78, 3.694, 1.355], [10.679, 2.37, 8.08], [9.101, 8.38, 10.091], [9.397, 8.455, 4.752], [1.384, 8.81, 6.552], [0.187, 2.189, 4.829], [8.224, 0.647, 5.147], [4.972, 2.924, 7.124], [5.217, 0.634, 4.94], [8.927, 4.185, 3.593], [4.931, 8.68, 9.301], [4.559, 5.625, 5.404]]}}, "structure_relaxed_by_dft": {"cubic_cell_side_angstrom": 10.689, "positions_angstrom": {"Al": [[2.571, 9.391, 0.783], [10.239, 6.874, 2.382], [1.484, 5.165, 4.59], [6.909, 2.552, 1.521]], "O": [[0.062, 8.467, 5.671], [3.833, 8.678, 10.474], [6.402, 2.683, 7.944], [8.22, 7.492, 9.129], [0.93, 5.399, 6.219], [2.139, 7.828, 1.562], [9.926, 8.337, 3.183], [10.166, 9.08, 9.155], [6.031, 9.747, 9.806], [10.547, 0.991, 8.838], [1.222, 5.625, 0.518], [6.759, 0.919, 4.487], [9.261, 5.505, 2.662], [1.205, 10.068, 7.512], [7.784, 0.737, 9.27], [4.349, 9.111, 7.851], [2.535, 10.648, 2.043], [8.309, 9.454, 0.309], [1.146, 6.069, 3.058], [1.122, 3.235, 8.798], [4.421, 7.148, 6.106], [4.969, 4.422, 6.496], [5.656, 7.212, 9.037], [8.427, 7.234, 4.968], [2.713, 9.09, 5.659], [5.308, 3.306, 1.56], [7.335, 5.091, 9.181], [6.813, 0.815, 1.117], [6.022, 5.865, 4.647], [3.232, 5.22, 4.703], [3.2, 3.613, 10.511], [9.01, 2.975, 8.421], [8.302, 4.649, 5.004], [8.075, 3.144, 2.772], [8.173, 1.115, 6.705], [2.834, 2.662, 2.256], [10.637, 3.726, 4.145], [2.614, 5.227, 8.371], [7.189, 6.29, 6.967], [3.427, 5.245, 1.81], [0.236, 2.339, 6.458], [4.877, 1.699, 6.131], [7.632, 3.022, 0.01], [3.705, 2.827, 8.12], [9.473, 1.433, 4.478], [1.555, 10.141, 10.256], [0.163, 6.089, 8.733], [4.127, 0.953, 3.815], [9.925, 7.225, 0.416], [1.798, 7.55, 7.464], [8.569, 9.783, 5.044], [1.483, 1.511, 4.139], [5.171, 9.776, 5.464], [9.648, 4.639, 10.445]], "Si": [[7.723, 1.778, 8.086], [8.35, 4.011, 9.763], [7.042, 6.55, 8.549], [0.604, 10.235, 9.011], [10.63, 5.885, 10.298], [7.474, 6.01, 5.392], [2.177, 6.25, 1.712], [7.177, 10.591, 10.556], [2.691, 3.724, 8.998], [4.192, 8.749, 6.281], [2.728, 1.208, 3.013], [1.388, 6.017, 7.637], [3.77, 3.669, 1.367], [10.675, 2.373, 8.062], [9.103, 8.388, 10.11], [9.431, 8.47, 4.706], [1.383, 8.806, 6.535], [0.17, 2.184, 4.809], [8.215, 0.646, 5.143], [4.987, 2.938, 7.142], [5.208, 0.637, 4.953], [8.961, 4.213, 3.558], [4.919, 8.676, 9.325], [4.601, 5.655, 5.459]]}}, "run_times": ["a learned potential's quench at 7 K/ps in LAMMPS, 4 melts to a run, 4 runs (400 atoms): 4,075 to 4,500 s each on 4 vCPUs (AMD EPYC).", "a learned potential's quench of 6 small cells in LAMMPS (82 atoms): 289 s on 4 vCPUs (AMD EPYC).", "r²SCAN relaxation, 6 runs (80 to 82 atoms): 19 to 47 s each on 16 vCPUs (AMD EPYC, Intel Xeon).", "r²SCAN single point, 6 runs (80 to 82 atoms): 10 to 11 s each on 16 vCPUs (AMD EPYC, Intel Xeon).", "HSE06 single point, 6 runs (80 to 82 atoms): 18 to 24 s each on 16 vCPUs (AMD EPYC)."]}